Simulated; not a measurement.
{"formula": "Rb2ZnSi3O8", "space_group": "P1", "property": "relaxed structure and formation energy", "method": {"name": "r²SCAN", "program": "dft", "known_error": "On oxides and halides in our tests, it missed measured formation enthalpies by 0.07 eV per atom and volumes by 1% on average. Its competing phases and elements may have used any of our builds. Put on one zero, their energies agreed within 0.13 meV per atom in nine of ten, but about one magnetic run in fifty ended in another state."}, "notes": ["A learned potential took the relaxation's first steps, and DFT finished it. No distortion of lower symmetry was looked for, except any that an order of spins or orbitals brings, so the crystal may be unstable against one.", "The hull is built from a list of measured and predicted phases of these elements, in the same method. Most of those were relaxed by a learned potential and then loosely by DFT, which in a few left the potential's cell as it was.", "A label such as Rb1 counts that element's sites, in the structure's order.", "The formation energy is relative to bcc Rb, hcp Zn, diamond Si and O₂ molecules.", "Our list of phases has no other structure of this formula, so none was compared.", "The gap in r²SCAN is typically 20 to 30% too narrow, by our tests."], "structure": {"cell": {"a": 5.236, "b": 6.806, "c": 6.935, "alpha": 84.19, "beta": 68.86, "gamma": 67.83}, "sites": [["Rb", "1a", 0, 0, 0], ["Rb", "1a", 0.4745, 0.5873, 0.3866], ["Zn", "1a", 0.1554, 0.1848, 0.4301], ["Si", "1a", 0.3342, 0.3879, 0.9534], ["Si", "1a", 0.656, 0.0152, 0.6074], ["Si", "1a", 0.8074, 0.5836, 0.7973], ["O", "1a", 0.3527, 0.2609, 0.1542], ["O", "1a", 0.4066, 0.9729, 0.5573], ["O", "1a", 0.4794, 0.5716, 0.9265], ["O", "1a", 0.5172, 0.2403, 0.7433], ["O", "1a", 0.7595, 0.8345, 0.7719], ["O", "1a", 0.9272, 0.0254, 0.41], ["O", "1a", 0.9662, 0.4574, 0.5817], ["O", "1a", 0.9917, 0.5063, 0.9595]], "relaxed_in": "r²SCAN", "before_relaxation": {"source": "a guess, made by putting other elements into another crystal's structure, and relaxing or resizing it with learned potentials", "space_group": "P1", "cell": {"a": 5.236, "b": 6.811, "c": 6.929, "alpha": 84.58, "beta": 68.56, "gamma": 67.71}, "sites": [["Rb", "1a", 0, 0, 0], ["Rb", "1a", 0.474, 0.5876, 0.3863], ["Zn", "1a", 0.1585, 0.1828, 0.4279], ["Si", "1a", 0.3328, 0.3894, 0.9528], ["Si", "1a", 0.6592, 0.0137, 0.6062], ["Si", "1a", 0.8058, 0.5842, 0.7986], ["O", "1a", 0.3519, 0.2608, 0.1519], ["O", "1a", 0.4118, 0.9721, 0.5533], ["O", "1a", 0.4762, 0.5733, 0.9282], ["O", "1a", 0.5187, 0.242, 0.7401], ["O", "1a", 0.7562, 0.8351, 0.7733], ["O", "1a", 0.9357, 0.019, 0.4091], ["O", "1a", 0.9684, 0.4558, 0.5825], ["O", "1a", 0.9887, 0.5084, 0.9612]]}}, "values": {"formation_energy_eV_per_atom": -2.677, "energy_above_hull_meV_per_atom": 3, "cohesive_energy_eV_per_atom": 5.51, "band_gap_eV": 4.56, "gap_is_direct": true, "least_direct_gap_eV": 4.56, "density_g_per_cm3": 3.49, "volume_Å3_per_atom": 15.24, "magnetic_order": "none", "dimensions_of_bonding": 3, "is_polar": true, "nearest_neighbours_Å": {"Si–O": 1.58, "Zn–O": 1.93, "Rb–O": 2.74}, "neighbours": {"Rb1": "11 O (5 at 2.74 to 3.02 and 6 at 3.41 to 3.53 Å) [3 more O at 3.93 to 4.03 Å]", "Rb2": "8 O at 2.83 to 3.25 Å [2 more O at 3.60 to 3.69 Å]", "Zn": "4 O (1 at 1.93, 2 at 1.94 and 1 at 1.95 Å) [ZnO₄ tetrahedron, angles 98 to 121°]", "Si1, Si2 and Si3": "4 O at 1.58 to 1.66 Å [SiO₄ tetrahedron, angles 103 to 115°]", "O1, O2 and O7": "1 Si at 1.58 to 1.59 Å, 1 Zn at 1.93 to 1.95 Å (Si–O–Zn 121 to 149°) and 2 Rb at 2.83 to 3.24 Å", "O3": "2 Si at 1.66 Å (135° apart) and 2 Rb at 2.99 and 3.19 Å", "O4": "2 Si at 1.62 and 1.65 Å (154° apart) and 1 Rb at 3.25 Å", "O5": "2 Si at 1.63 and 1.66 Å (134° apart) and 1 Rb at 2.87 Å", "O6": "1 Si at 1.60 Å, 1 Zn at 1.94 Å (Si–O–Zn 120°) and 2 Rb at 2.74 and 3.23 Å", "O8": "2 Si at 1.65 and 1.66 Å (139° apart) and 3 Rb (1 at 3.14, 1 at 3.41 and 1 at 3.42 Å)"}, "shortest_distances_of_other_pairs_Å": {"Si–Si": 3.03, "Zn–Si": 3.06, "Rb–Si": 3.56, "Rb–Zn": 3.65}, "lowest_mixture_of_other_formulas": [{"formula": "Rb2ZnSi4O10", "space_group": "P2_12_12_1", "share_of_atoms": 0.607, "formation_energy_eV_per_atom": -2.752, "structure_is_by_analogy": true}, {"formula": "Rb2ZnSi2O6", "space_group": "C222_1", "share_of_atoms": 0.393, "formation_energy_eV_per_atom": -2.569, "structure_is_by_analogy": true}], "energy_above_that_mixture_meV_per_atom": 3}, "notes_on_the_results": {"notes": ["Through its 4 O, Zn shares corners with 4 Si. Through their 4 O, Si1 and Si3 each share corners with 1 Zn and 3 Si (Si–O–Si 134 to 154°). Through its 4 O, Si2 shares corners with 2 Zn and 2 Si (Si–O–Si 134 to 154°). That count leaves out Rb.", "The relaxed crystal is itself among the listed phases, one built by analogy with a form of K₂ZnSi₃O₈.", "No moments survive from a start with parallel spins.", "The band gap is direct, at Γ."]}, "run_times": {"relaxation_and_ground_state": ["The learned potential PET-MAD, first guess at the structure, which DFT may not use (14 atoms): 15 s on 4 vCPUs (AMD EPYC).", "r²SCAN single point, 2 runs (14 atoms): 9 s (60 k-points, spin-polarised) and 16 s (210 k-points) on 16 vCPUs (AMD EPYC).", "r²SCAN relaxation (14 atoms, 60 k-points, 5 steps): 7 s on 16 vCPUs (AMD EPYC).", "r²SCAN single point with band energies (14 atoms, 60 k-points, bands at 179 k-points): 12 s on 16 vCPUs (AMD EPYC).", "r²SCAN single point with band energies (14 atoms, 60 k-points, bands at 30 k-points): 12 s on 4 vCPUs (AMD EPYC).", "Together these used 14 vCPU-minutes."]}}